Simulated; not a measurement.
{"formula": "La4AuAl12", "space_group": "Im-3m", "property": "Bader charges", "method": {"name": "r²SCAN, with Bader's analysis of the density", "program": "our DFT code", "known_error": "In our tests on over 100 crystals, our DFT code's and VASP's mean charges of an element differed by 0.01 e in the median, and by about 0.3 e at most, in perchlorates, where our DFT code's match a calculation with all the electrons."}, "notes": ["Sites are numbered by element in the order of the structure's list, and are given only where an element's atoms differ by 0.05 e or more.", "A Bader charge is not an oxidation state: in a salt it's usually smaller, and in an alloy it also counts how the atoms share the space.", "Our own script averages the atoms' charges, and gives any maximum of the density on a bond between two like atoms of a non-metal or metalloid to those atoms.", "Electrons between the atoms, as in an electride, count as an atom's unless the density has a maximum there.", "The values leave out spin–orbit coupling."], "structure": {"cell": {"a": 8.962}, "sites": [["La", "8c", 0.25, 0.25, 0.25], ["Au", "2a", 0, 0, 0], ["Al", "12d", 0.25, 0, 0.5], ["Al", "12e", 0.3043, 0, 0]], "relaxed_in": "r²SCAN", "starting_structure": "a guess, made by putting other elements into a known structure and scaling its cell"}, "values": {"mean_charges_e": {"La": 1.08, "Au": -2.41, "Al": -0.16}, "charges_of_unlike_sites_e": {"Al1": -0.25, "Al2": -0.07}, "mean_basin_volumes_Å3": {"La": 22.7, "Au": 34.6, "Al": 19.5}}, "ground_state": {"method": "r²SCAN", "program": "our DFT code", "energy_above_hull_meV_per_atom": 93, "magnetic_order": "none"}, "run_times": {"this_property": ["Our DFT code, r²SCAN single point with Bader charges (17 atoms, 7×7×7 k-mesh): 31 s on 4 vCPUs (AMD EPYC)."]}}